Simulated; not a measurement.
{"reaction": "Mo(CH2CHCH2)Cp(CO) + CH3CH2I → Mo(CH2CHCH2)(C2H5)CpI(CO)", "what": "Oxidative addition in the gas: the metal inserts into the C–I bond of CH3CH2I.", "abbreviations": {"Cp": "cyclopentadienyl, C5H5", "CH2CHCH2": "allyl"}, "about": "One reaction of two uncharged molecules in the gas. The first is a precursor for atomic layer or chemical vapour deposition, a fragment of one or the product of its earlier exchanges, and the other a co-reactant, etchant, by-product or radical that it may meet. Such reactions run where doses overlap, and are only analogues of those on a surface. The reaction was listed by rule, so the same pair may react faster in another way, and its molecules may never have been made. Each is taken as a monomer, though some, such as BH3 and many of Al's, dimerise. Formulas show which atoms are joined, and no multiple bonds.", "method": {"program": "PySCF 2.15.1, in Gaussian basis sets with density fitting. Elements beyond Kr have scalar-relativistic core potentials, and lighter ones no relativity.", "search": "The learned potential OrbMol-v2 searched each molecule's shapes, conformers and spins. It sought the path from random guesses with the bonds half made, and by drawing the free molecules together, and followed each saddle down on both sides. Isomers of one complex are taken to interconvert freely.", "structures": "The lowest few forms of each molecule and the lowest path's saddles were relaxed in ωB97X-D3(BJ), in def2-TZVP with def2-SVP on C and H. So were that path's intermediates, and the reactants' complex and the deepest one where the potential binds them by over 34 kJ/mol, in one whole spin. That functional also gave the harmonic vibrations (by finite differences), the dipoles, the Mayer bond orders and the Hirshfeld charges, whose free atoms are spherical, spin-restricted Hartree–Fock ones.", "energies": "Single points on those structures in def2-TZVPD, with no counterpoise correction. ωB97M-V is the main method, and each molecule has the spin that is lowest in it. Open shells are unrestricted, and so is a singlet saddle, pair's complex or molecule with a partly filled d shell, where ωB97X-D3(BJ) finds that lower. Those states were tested for stability only in that functional, from which the others start. The d⁰ molecules of Cr, Ru and Os were tested too, unless a doubt says otherwise, but are taken as open shells only where all four functionals prefer that by 8 kJ/mol or more, since exact exchange favours it. Other singlet molecules are restricted and untested. r²SCAN has no exact exchange, and usually puts barriers too low. Spin–orbit coupling is left out, but for the levels of free O, OH and halogen atoms, which are from separate first-order PBE0 runs in our DFT code.", "thermal_terms": "Ideal gases at 1 bar, of rigid rotors with unscaled harmonic vibrations, each in one conformer. The entropy of modes under about 100 cm⁻¹ is damped by Grimme's formula. All the methods share these terms.", "rates": "Transition-state theory from the free reactants over each saddle, with Eckart's tunnelling. That is in series with their meeting, as hard spheres 5 Å across, and with the products' parting, by detailed balance with such a meeting (or for a single product, with its falling apart at kT/h). They're forward rates, in the limit of high pressure, with any complex in a steady state. An error of 10 kJ/mol changes one eightfold at 300 °C. The shared entropies' error can be tenfold too, and isn't in the spread."}, "known_errors": ["Against measurements on small molecules, ωB97M-V missed three of our five marks. Its reaction enthalpies are off by 7 kJ/mol on average (8%) in 27 cases with no transition metal, which passed, and by 20 (24%) in 14 with one, which missed. Its 16 rates of abstraction are off threefold on average, which passed. Its 12 other rates are off twentyfold, and their changes between like cases by 106%, which missed. The worst are its only two of transition metals: Ti(NMe2)4 with NH3 is ten million times too slow, for no known reason, and Fe(CO)4 with H2, which changes spin, 20,000 times too fast. Its 20 activation energies are off by 7 kJ/mol (42%), which missed. In that order CCSD(T), which lacks that Ti case, is off by 6%, 16%, elevenfold, eightfold and 21%. Four more cases have no calculated rate. Nearly all the rates are of silanes and germanes, and none is of Mo, W, Ru, Rh or Ir, nor of an exchange between centres, a silylation, an addition to an oxo or a transfer of O.", "In 47 random cases with a rate, most of them small, a separate search from other random starts gave one over ten times higher in 1 (2%), by 300,000 times, and over ten times lower in 2.", "DFT refines only the potential's lowest saddle for a stage, unless that fails. "], "molecules": {"Mo(CH2CHCH2)Cp(CO)": {"spin": "singlet", "other_spins_over_it_kJ_mol": {"triplet": {"ωB97M-V": 10.3, "PW6B95-D3(BJ)": 19.9, "PBE0-D3(BJ)": 11.0, "r²SCAN-D4": 9.8}}, "charges_e": ["Mo +0.43"], "dipole_D": 2.47, "symmetry_number": 1}, "CH3CH2I": {"spin": "singlet", "reacting_bonds": ["C–I 2.13 Å, order 1.03"], "charges_e": ["C -0.08"], "dipole_D": 1.91, "symmetry_number": 1}, "Mo(CH2CHCH2)(C2H5)CpI(CO)": {"spin": "singlet", "reacting_bonds": ["Mo–C 2.27 Å, order 0.97", "Mo–I 2.81 Å, order 0.87"], "charges_e": ["Mo +0.45"], "dipole_D": 6.07, "symmetry_number": 1}}, "the_parted_bond_in_the_product": "C–I 3.24 Å, order 0.00", "reaction_enthalpy_at_298_K_kJ_mol": {"ωB97M-V": -101.7, "PW6B95-D3(BJ)": -107.9, "PBE0-D3(BJ)": -102.5, "r²SCAN-D4": -101.7, "range": "6.2 kJ/mol, 6% of their mean size", "signs": "agree"}, "of_which_zero_point_kJ_mol": 11.0, "reaction_entropy_at_298_K_J_mol_K": -200.4, "ωB97M-V_reaction_free_energy_at_1_bar_kJ_mol": {"100 °C": -26.7, "200 °C": -6.6, "300 °C": 13.4, "400 °C": 33.2}, "paths": [{"whole_spin": "singlet", "tries": 208, "path": "The lowest found. A lower one may exist.", "stages": [{"saddle_between": "the reactants' complex and the product, by descents on the potential, whose saddle is like this one", "imaginary_mode_cm-1": "485i", "enthalpy_over_the_free_reactants_at_298_K_kJ_mol": {"ωB97M-V": 70.4, "PW6B95-D3(BJ)": 40.2, "PBE0-D3(BJ)": 47.9, "r²SCAN-D4": 38.1, "range": "32.3 kJ/mol, 66% of their mean size", "signs": "agree"}, "of_which_zero_point_kJ_mol": 3.8, "entropy_at_298_K_J_mol_K": -196.1, "parting": ["C–I 2.47 Å, order 0.60"], "forming": ["Mo–C 2.87 Å, order 0.33", "Mo–I 2.83 Å, order 0.70"], "charge_on_the_first_reactants_atoms_e": -0.05, "structure_Å": "Mo 0.00 0.00 0.00; C -0.01 2.26 -0.24; H -0.44 2.65 -1.17; H -0.36 2.79 0.66; C 1.32 1.76 -0.26; H 1.90 1.70 -1.19; C 1.78 1.17 0.93; H 2.78 0.72 0.94; H 1.47 1.59 1.89; C -1.64 0.17 -1.57; H -2.34 1.00 -1.56; C -0.40 0.12 -2.28; H 0.02 0.92 -2.89; C 0.18 -1.16 -2.09; H 1.10 -1.52 -2.53; C -0.70 -1.88 -1.23; H -0.54 -2.89 -0.85; C -1.84 -1.09 -0.94; H -2.69 -1.38 -0.32; C -1.05 0.54 1.53; O -1.78 0.83 2.38; C 2.53 -3.01 -0.41; H 1.70 -3.31 -1.07; H 3.44 -3.02 -1.03; H 2.63 -3.77 0.38; C 2.35 -1.63 0.15; H 3.05 -1.38 0.95; H 2.37 -0.85 -0.61; I 0.61 -2.04 1.86"}], "lowest_complexes_found": [{"what": "the reactants' complex", "enthalpy_over_the_free_reactants_at_298_K_kJ_mol": {"ωB97M-V": -94.0, "PW6B95-D3(BJ)": -102.6, "PBE0-D3(BJ)": -104.3, "r²SCAN-D4": -98.1, "range": "10.3 kJ/mol, 10% of their mean size", "signs": "agree"}, "entropy_at_298_K_J_mol_K": -183.9, "parting": ["C–I 2.13 Å, order 0.99"], "forming": ["Mo–C 3.94 Å, order 0.00", "Mo–I 2.72 Å, order 0.66"], "charge_on_the_first_reactants_atoms_e": -0.2}]}], "rates": {"°C": [100, 200, 300, 400], "log10_rate_constant_cm3_per_molecule_and_s": {"ωB97M-V": [-26.5, -24.3, -22.8, -21.7], "PW6B95-D3(BJ)": [-22.3, -20.9, -20.0, -19.4], "PBE0-D3(BJ)": [-23.3, -21.8, -20.7, -20.0], "r²SCAN-D4": [-22.0, -20.7, -19.8, -19.2], "range": [4.5, 3.6, 3.0, 2.5]}, "ωB97M-V_log10_chance_per_collision": [-16.8, -14.7, -13.2, -12.2], "ωB97M-V_limited_at_300_°C_by": "a saddle", "ωB97M-V_tunnelling_factor_at_the_highest_saddle": [1.2, 1.1, 1.1, 1.0]}, "doubts": ["A single product has to lose its energy in collisions, so at a reactor's low pressure the rate can be far lower, or the product may fall apart in another way.", "Only side-on paths were sought, and none by attack on the carbon's back or by radicals."], "run_times": ["search over shapes, conformers and spins, with the learned potential OrbMol-v2, 2 runs (8 to 21 atoms): 19 to 292 s each on 4 vCPUs (AMD EPYC).", "ωB97X-D3(BJ) relaxations and vibrations, and single points in four functionals, in PySCF (21 atoms): 5,896 s on 8 vCPUs (AMD EPYC).", "ωB97X-D3(BJ) relaxations and vibrations, and single points in four functionals, in PySCF (8 atoms): 100 s on 4 vCPUs (AMD EPYC).", "search over shapes, conformers and spins, with the learned potential OrbMol-v2 (29 atoms): 188 s on 16 vCPUs (Intel Xeon).", "ωB97X-D3(BJ) relaxations and vibrations, and single points in four functionals, in PySCF (29 atoms): 7,178 s on 16 vCPUs (AMD EPYC).", "search for a reaction's path, with the learned potential OrbMol-v2, 2 runs (29 atoms): 2,286 to 2,498 s each on 16 vCPUs (AMD EPYC).", "ωB97X-D3(BJ) saddle search and vibrations, and single points in four functionals, in PySCF (29 atoms): 4,482 s on 16 vCPUs (AMD EPYC).", "ωB97X-D3(BJ) relaxation of a complex, its vibrations, and single points in four functionals, in PySCF (29 atoms): 6,677 s on 16 vCPUs (AMD EPYC).", "search for forms with the ligands in other places, with the learned potential OrbMol-v2 (29 atoms): 208 s on 4 vCPUs (AMD EPYC)."]}